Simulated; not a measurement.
{"formula": "TiTe2", "space_group": "R-3m", "property": "plasma frequency and Fermi velocity", "method": {"name": "r²SCAN+rVV10", "program": "The DFT code and BoltzTraP2 26.3.1", "known_error": "In our tests on 28 metals, its plasma frequencies missed the measured ones by 13% in the median and were mostly too high, most of all in the magnets Fe and FeSn, at 1.7 and 2.6 times the measured."}, "notes": ["BoltzTraP2 interpolated the bands from 598 irreducible k-points. The sums over the Fermi surface are at 300 K, without spin–orbit coupling. The plasma frequency is Drude's, unscreened. All electrons are taken to have one mean free path λ, which isn't calculated. Correlations that make electrons heavier are left out."], "caution": "The crystal's structure or ground state is in some doubt; see the notes after the results.", "structure": {"cell": {"a": 3.765, "c": 22.284}, "sites": [["Ti", "3a", 0, 0, 0], ["Te", "6c", 0, 0, 0.4101]], "relaxed_in": "r²SCAN+rVV10", "starting_structure": "a guess, made by putting other elements into another crystal's structure, and relaxing or resizing it with learned potentials"}, "values": {"plasma_frequency_eV": 2.51, "rms_fermi_velocity_1e5_m_per_s": 4.14, "resistivity_times_mean_free_path_1e-16_ohm_m2": 35.9, "lowest_plasma_frequency_eV": 0.67, "highest_plasma_frequency_eV": 3.04, "resistivity_times_mean_free_path_along_best_axis_1e-16_ohm_m2": 25.0, "resistivity_times_mean_free_path_along_worst_axis_1e-16_ohm_m2": 272}, "ground_state": {"method": "r²SCAN+rVV10", "program": "dft", "energy_above_hull_meV_per_atom": 39, "magnetic_order": "none"}, "notes_on_the_results": {"notes": ["The plasma frequency is 3.04 eV in the ab plane and 0.67 along c, with a root mean square of 2.51.", "The resistivity times λ is 25.0 × 10⁻¹⁶ Ω m² in the ab plane and 272 along c, with a harmonic mean of 35.9.", "The remaining notes are on the crystal's structure and ground state.", "The crystal's relaxation moved far from the starting structure.", "The crystal lies 39 meV per atom above another structure of this formula, in space group P-3m1."]}, "run_times": {"this_property": ["r²SCAN+rVV10 single point with band energies, 4 runs (3 atoms, 578 k-points): from 8 s (bands at 98 k-points) to 14 s (bands at 320 k-points) on 4 vCPUs (AMD EPYC), summing to 45 s.", "r²SCAN+rVV10 single point with band energies (3 atoms, 578 k-points, bands at 598 k-points): 7 s on 16 vCPUs (AMD EPYC).", "BoltzTraP2, band interpolation and Boltzmann transport, 3 runs (3 atoms): from 4 s (3 bands, 98 irreducible k-points) to 5 s (3 bands, 598 irreducible k-points) on 4 vCPUs (AMD EPYC), summing to 13 s.", "Together these used 5.7 vCPU-minutes."]}}